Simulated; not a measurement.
{"formula": "MgInCr4Se8", "space_group": "F-43m", "property": "orbital make-up of the electronic states", "method": {"name": "r²SCAN, with Löwdin's projections of the states", "program": "our DFT code", "known_error": "In our tests on 61 crystals, our DFT code and VASP agreed within 0.05 eV on a centre and 1 point on a share nine times in ten, but another choice of orbitals often changes a share by 10 to 60% of itself, and typically moves a centre by 0.1 eV, or by 0.3 for an early metal's d and 0.7 for a metal's p."}, "notes": ["Our DFT code projects the states on free atoms' orbitals, made orthogonal by Löwdin's method, and our own script averages over energy, so counts and shares are approximate.", "A shell's centre is the mean energy of the middle 80% of its filled states, over all its element's atoms, and its marks are the means around their 10% and 90% points. Its count includes its share of the bonds, so a formally empty shell has one too.", "Energies are from the Fermi level, and states are counted down to −17 eV. A shell may have gaps between its marks, so its centre is a mean and needn't be a level. Weight in a distant band can pull a mark far out, and the centre too.", "Densities of states are of both spins, and are converged to about 5%, except beside narrow peaks and in dips. Those at the Fermi level are averaged over about 0.1 eV, so beside a steep edge they take in its tail.", "The rest of the states lies in shells that aren't named, such as most elements' outer s, or in no orbital, as between the atoms. Most metals' empty p shells aren't projected on, so their neighbours' counts and shares take in part of that weight.", "These states are calculated without spin–orbit coupling, which would split In 5p and Se 4p.", "The remaining notes are on the crystal's structure and ground state.", "Without a U, r²SCAN can turn an insulating sulfide or selenide with moments into a metal, as r²SCAN did GaV₄S₈ in our tests, though most such metals had no gap in HSE06 either.", "r²SCAN can give a metal moments that are too large, or that the real one lacks, and can choose the wrong order."], "values": {"filled_shells": {"In 5s": {"electrons_per_atom": 1.1, "centre_eV": -7.07, "lower_mark_eV": -13.3, "upper_mark_eV": -2.7}, "In 5p": {"electrons_per_atom": 1.5, "centre_eV": null, "lower_mark_eV": null, "upper_mark_eV": -2.4}, "Cr 3d": {"electrons_per_atom": 4.7, "centre_eV": -3.02, "lower_mark_eV": -5.3, "upper_mark_eV": -1.9}, "Se 4p": {"electrons_per_atom": 4.7, "centre_eV": -3.87, "lower_mark_eV": -5.8, "upper_mark_eV": -2.1}}, "states_at_the_fermi_level_per_eV_per_atom": 0.43, "mean_states_per_eV_per_atom_in_ranges_from_the_fermi_level": {"−1.5 to 0 eV": 0.11, "−0.3 to 0 eV": 0.21, "0 to 0.3 eV": 0.4, "0 to 1.5 eV": 0.49}, "shares_at_the_fermi_level_percent": {"Cr 3d": 54, "Se 4p": 24, "In 5s": 5, "In 5p": 4, "the rest": 13}, "states_at_the_fermi_level_per_eV_per_atom_of_its_element": {"In 5s": 0.3, "In 5p": 0.21, "Cr 3d": 0.81, "Se 4p": 0.18}}, "structure": {"cell": {"a": 10.819}, "sites": [["Mg", "4a", 0, 0, 0], ["In", "4c", 0.25, 0.25, 0.25], ["Cr", "16e", 0.6277, 0.6277, 0.6277], ["Se", "16e", 0.3897, 0.3897, 0.3897], ["Se", "16e", 0.8633, 0.8633, 0.8633]], "relaxed_in": "r²SCAN", "starting_structure": "a guess, made by putting other elements into another crystal's structure, and relaxing or resizing it with learned potentials"}, "ground_state": {"method": "r²SCAN", "program": "our DFT code", "energy_above_hull_meV_per_atom": 12, "magnetic_order": "ferromagnetic"}, "notes_on_the_results": {"notes": ["Part of In 5p lies far down, among the s bands, which pull its lower mark down to −14.1 eV, and can pull its centre too, which comes out at −6.69 eV, so neither is given as a value.", "Within 1.5 eV of the Fermi level the density of states, per eV and atom and averaged over about 0.1 eV, is highest (0.69) at the upper end of that range. Unaveraged, it is under 0.002, as in a gap or a very light band, from about −1.33 to −0.63 eV.", "The remaining notes are on the crystal's structure and ground state.", "The ground state's Fermi level lies about 0.8 eV above a gap of about 0.6 eV, with 1 electron between them for every 14 atoms."]}, "run_times": {"this_property": ["Our DFT code, r²SCAN single point with density of states (14 atoms, 6×6×6 k-mesh, 11×11×11 k-mesh for the density of states, spin-polarised): 82 s on 16 vCPUs (AMD EPYC)."]}}